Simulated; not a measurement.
{"series": "Adsorption of the compounds MCl4 on 4H-SiC(0001), with one H on each top Si atom, beyond DFT", "what_changes": "the central atom M", "about": "These values are gathered from the members' own records, and the series may have further members that aren't given here. A pair of members is compared in the methods that have both. The methods disagree on it if two put it in opposite orders, each by more than any stated margin, and it's otherwise too close to tell if one is within that margin. Signs are counted likewise. A percentage is null where the mean size is within the margin. Agreement between methods doesn't show that they're right.", "quantities": [{"quantity": "adsorption energy, in eV", "methods_and_checks": ["Plane-wave PAW DFT, with one adsorbate in a periodic slab's cell. A learned potential proposed the poses, r²SCAN+rVV10 relaxed the best, and the other functionals took its lowest structure, which they relaxed again on metals and left as it was elsewhere, so another form may be lower in them. Each value is for the lowest structure found in which the adsorbate stays whole, counted from the clean slab and the free adsorbate, and is negative for binding. A member that reacted in every start, or in effect in its lowest structure, is missing. Reactions weren't searched for and no barrier was calculated, so a member with no remark on a lower product may be only metastable too. Members can also differ in their cell, as each one's coverage shows, and unlike surfaces in their slab's thickness and in how fully they're ended. The methods beyond DFT are single points on r²SCAN+rVV10's structures. The RPA takes the whole slab and PBEsol's orbitals, and rSE adds renormalised single excitations. A CCSD(T)-corrected value is RPA+rSE's on the slab, or failing that r²SCAN+rVV10's, plus CCSD(T)'s difference from it on a capped cluster."], "members": [{"member": "SiCl4", "note": "1.0 per nm²; no bond to the surface; in r²SCAN+rVV10 its class is unchecked against measurements; in CCSD(T) its class is unchecked against measurements; a value beyond DFT has a doubt", "CCSD(T)-corrected": -0.26, "RPA+rSE": -0.25, "RPA": -0.21, "r²SCAN+rVV10": -0.28, "rev-vdW-DF2": -0.28, "RPBE-D3": -0.31, "HSE06-D3": -0.44, "ωB97M-V": -0.36}, {"member": "TiCl4", "note": "1.0 per nm²; no bond to the surface; in r²SCAN+rVV10 its class is unchecked against measurements; in CCSD(T) its class is unchecked against measurements; a value beyond DFT has a doubt", "CCSD(T)-corrected": -0.3, "RPA+rSE": -0.3, "RPA": -0.24, "r²SCAN+rVV10": -0.3, "rev-vdW-DF2": -0.29, "RPBE-D3": -0.35, "HSE06-D3": -0.5, "ωB97M-V": -0.39}, {"member": "HfCl4", "note": "1.0 per nm²; no bond to the surface; in r²SCAN+rVV10 its class is unchecked against measurements; in CCSD(T) its class is unchecked against measurements; a value beyond DFT has a doubt", "CCSD(T)-corrected": -0.3, "RPA+rSE": -0.3, "RPA": -0.25, "r²SCAN+rVV10": -0.32, "rev-vdW-DF2": -0.31, "RPBE-D3": -0.37, "HSE06-D3": -0.53, "ωB97M-V": -0.41}], "agreement": {"margin": 0.05, "all methods": {"on_each_member's_sign": {"agree": 3, "disagree": 0}, "on_each_pair's_order": {"agree": 0, "disagree": 0, "too_close_to_tell": 3}}, "RPA+rSE against CCSD(T)-corrected": {"on_each_member's_sign": {"agree": 3, "disagree": 0}, "on_each_pair's_order": {"agree": 0, "disagree": 0, "too_close_to_tell": 3}, "mean_difference": 0.00333, "mean_absolute_difference_as_percent_of_the_mean_size": 1.2, "mean_absolute_difference_in_changes_between_members_as_percent_of_their_mean_size": null}, "RPA against CCSD(T)-corrected": {"on_each_member's_sign": {"agree": 3, "disagree": 0}, "on_each_pair's_order": {"agree": 0, "disagree": 0, "too_close_to_tell": 3}, "mean_difference": 0.0533, "mean_absolute_difference_as_percent_of_the_mean_size": 18.6, "mean_absolute_difference_in_changes_between_members_as_percent_of_their_mean_size": null}, "r²SCAN+rVV10 against CCSD(T)-corrected": {"on_each_member's_sign": {"agree": 3, "disagree": 0}, "on_each_pair's_order": {"agree": 0, "disagree": 0, "too_close_to_tell": 3}, "mean_difference": -0.0133, "mean_absolute_difference_as_percent_of_the_mean_size": 4.7, "mean_absolute_difference_in_changes_between_members_as_percent_of_their_mean_size": null}, "rev-vdW-DF2 against CCSD(T)-corrected": {"on_each_member's_sign": {"agree": 3, "disagree": 0}, "on_each_pair's_order": {"agree": 0, "disagree": 0, "too_close_to_tell": 3}, "mean_difference": -0.00667, "mean_absolute_difference_as_percent_of_the_mean_size": 4.7, "mean_absolute_difference_in_changes_between_members_as_percent_of_their_mean_size": null}, "RPBE-D3 against CCSD(T)-corrected": {"on_each_member's_sign": {"agree": 3, "disagree": 0}, "on_each_pair's_order": {"agree": 0, "disagree": 0, "too_close_to_tell": 3}, "mean_difference": -0.0567, "mean_absolute_difference_as_percent_of_the_mean_size": 19.8, "mean_absolute_difference_in_changes_between_members_as_percent_of_their_mean_size": null}, "HSE06-D3 against CCSD(T)-corrected": {"on_each_member's_sign": {"agree": 3, "disagree": 0}, "on_each_pair's_order": {"agree": 0, "disagree": 0, "too_close_to_tell": 3}, "mean_difference": -0.203, "mean_absolute_difference_as_percent_of_the_mean_size": 70.9, "mean_absolute_difference_in_changes_between_members_as_percent_of_their_mean_size": null}, "ωB97M-V against CCSD(T)-corrected": {"on_each_member's_sign": {"agree": 3, "disagree": 0}, "on_each_pair's_order": {"agree": 0, "disagree": 0, "too_close_to_tell": 3}, "mean_difference": -0.1, "mean_absolute_difference_as_percent_of_the_mean_size": 34.9, "mean_absolute_difference_in_changes_between_members_as_percent_of_their_mean_size": null}}}]}